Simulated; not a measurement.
{"property": "nucleation of a metal on a surface: a small cluster, flat against heaped", "metal": "Ag", "atoms": 4, "substrate": "α-cristobalite SiO₂(101) with 2.4 OSiMe₃ and 2.4 OH per nm²", "series": ["Ag clusters on α-cristobalite SiO₂(101) with 2.4 OSiMe₃ and 2.4 OH per nm², by the number of atoms", "Clusters of 4 atoms on α-cristobalite SiO₂(101) with 2.4 OSiMe₃ and 2.4 OH per nm², by the metal", "Clusters of 4 Ag atoms, by the substrate"], "slab": "The slab was cut from the bulk crystal, with two sheets of tetrahedra. Its lowest layers are held at the bulk's places, and their cut bonds are capped with H. Its top was annealed with the learned potential PET-MAD-S 1.6, and r²SCAN+rVV10 then chose among several forms. SiMe₃ took the place of H in half of the silanols. Its cell has 160 atoms. The groups are crowded, and this is one of several ways to place them.", "method": "Plane-wave PAW DFT, with a dipole correction, a 2×2 k-mesh and 0.03 eV of Gaussian smearing, from which the energies are extrapolated to none. r²SCAN+rVV10 (cutoff 570 eV) chose the structures. PBEsol (510 eV) and rev-vdW-DF2 (510 eV) relaxed those again wherever they give a value, with no wider search. All are on r²SCAN+rVV10's lattice. HSE06+D3(BJ) (510 eV) gives single points on r²SCAN+rVV10's structures. In the DFT code each final energy had a search for lower electronic states with collinear spins, which doesn't try every magnetic order. There is no spin–orbit, zero-point or thermal term, and no vibrations were calculated. The free atom is in each method's lowest state, which needn't be the real atom's.", "search": "The learned potentials PET-MAD-S v1.6.0 and PET-OMat-S v1.0.0 (with D3) and a third one relaxed 582 random, grown and altered starts, some of them as deep as the lone adatom, and any that split or came within 4.3 Å of its periodic image was dropped. r²SCAN+rVV10 at 450 eV on a 1×1 k-mesh shifted off Γ began to relax 31 of their low structures, and went on with 8, of which 3 had the full settings. A potential also chose some of the relaxations' steps, but every structure here ends on DFT's own forces (at most 0.06 eV/Å, or 0.08 in the other relaxed methods).", "definitions": "A cluster is heaped if an atom sits on top of others, or stands over 1.2 Å above one and clearly further from the slab, so an upright one counts. Any other is called flat, and can be tilted, puckered or even three-dimensional. Either may be a saddle. One under which a bond of the slab has parted counts apart, as reacted. Reactions, alloying and defects weren't searched for. But for their difference, the energies are of the lower of flat and heaped, and a positive binding is a gain.", "known_errors": "This method missed our own marks against measurements. In r²SCAN+rVV10, dimers' binding on metals had a median error of 47% (0.09 eV; always guessing the measured median gives 34%), too strong in 6 of 14, with the right sign in 10 of 11 changes over 0.1 eV. Lone atoms' binding, nearly all on metals, had a median error of 26% (0.53 eV; always guessing the measured median gives 15%), too strong in 21 of 26, with the right sign in 48 of 62 changes over 0.1 eV. Whether the flat cluster of six is the lower gave the observed wetting in 50 of 59 pairs, and wrongly said 'wets' in 9 and 'does not wet' in 0, while guessing that metals alone are wetted gets 50. No nitride, silica or passivated face was among these. A search of twice the effort from another seed, on 25 random pairs of this sort, ended over 0.1 eV lower for 8 of 129 structures and as much higher for 1 (by at most 1.2 eV, or 11% of that one's binding against free atoms). It found 6 forms that the first hadn't, and missed 3. With a denser mesh (and a metal one layer thicker) or a wider sheet, the binding per atom of 12 clusters of four against free atoms moved by at most 0.09 eV (2%). Heaped less flat moved by at most 0.11 eV (10% of its mean size), but for one case whose new search missed the lowest heap, by 2.0 eV.", "doubts": ["Some of these results are doubtful; see the notes after them."], "note": "Its flat form's atoms differ in height by 1.8 Å, so that form isn't a level layer.", "energies_eV": {"heaped less flat, for the whole cluster (positive if flat is lower)": {"r²SCAN+rVV10": 0.01, "HSE06+D3(BJ)": -0.04}, "binding per atom, against lone adatoms": {"r²SCAN+rVV10": 1.17, "PBEsol": 1.3, "rev-vdW-DF2": 1.1, "HSE06+D3(BJ)": 0.97}, "binding of the last atom, against a lone adatom": {"r²SCAN+rVV10": 1.8, "PBEsol": 1.97, "rev-vdW-DF2": 1.79}, "energy per atom over the bulk metal": {"r²SCAN+rVV10": 1.54, "PBEsol": 1.57, "rev-vdW-DF2": 1.35}, "binding per atom, against free atoms": {"r²SCAN+rVV10": 1.63, "PBEsol": 1.52, "rev-vdW-DF2": 1.41, "HSE06+D3(BJ)": 1.45}, "binding against two clusters, of 2 and 2 atoms": {"r²SCAN+rVV10": 0.8, "PBEsol": 0.89, "rev-vdW-DF2": 0.8, "HSE06+D3(BJ)": 0.82}}, "agreement_on_the_sign": {"heaped less flat, for the whole cluster (positive if flat is lower)": "too close to tell, as a value is within 0.05 eV of zero", "binding per atom, against lone adatoms": "all 4 methods agree"}, "changes_of_form": ["In PBEsol the flat cluster became heaped.", "In rev-vdW-DF2 the flat cluster became heaped.", "In PBEsol the heaped cluster became flat."], "structures_in_r²SCAN+rVV10": {"surface_cell_ang": [[12.86, 0.0], [-2.05, 12.69]], "flat": {"shape": "planar", "raised_atoms": 0, "distances_between_neighbours_ang": [2.61, 2.63, 2.68, 2.69], "each_atom's_nearest_in_the_slab_ang": ["O 2.54, H 2.58, O 2.62, O 2.74, H 2.79, O 2.86", "H 2.53, H 2.56", "H 2.31", "H 2.58, H 2.82, H 2.90"], "heights_over_the_clean_slab's_highest_atom_but_H_ang": [-2.36, -0.59, -0.76, -0.96], "largest_move_of_a_slab_atom_but_H_ang": 0.64, "bader_charge_e": 0.16, "atoms'_Hirshfeld_moments_muB": [0.0, 0.0, 0.0, 0.0], "moment_of_the_cell_muB": 0.0, "highest_filled_and_lowest_empty_level_on_the_mesh_from_the_vacuum_eV": [-4.15, -2.05], "binding_within_the_cluster_lifted_off_and_frozen_eV": 4.7, "binding_of_that_frozen_cluster_to_the_slab_eV": 1.82, "distance_to_its_periodic_image_ang": 8.1, "atoms_from_its_middle_ang": ["Ag -0.38 1.46 -1.19", "Ag 0.15 -0.48 0.58", "Ag 2.58 -1.41 0.41", "Ag -2.35 0.43 0.21"], "nearest_slab_atoms_ang": ["H 1.70 -0.37 -1.46", "H -1.08 -2.66 0.23", "O 1.47 0.11 -2.30", "H -3.31 -1.78 1.15", "H -1.21 3.40 0.31", "O 1.15 3.54 -1.61", "O -1.65 1.11 -3.59", "H 3.77 0.99 1.21", "H -5.04 0.53 -0.67", "O -2.46 3.14 -2.23", "H -4.99 1.47 0.83", "H 1.58 2.11 1.00", "H -0.37 -2.85 -1.36", "H 4.28 -2.62 -1.90", "H 5.57 -2.32 0.56", "H 1.89 -4.41 -0.12", "C -5.35 1.47 -0.21", "H 1.10 -4.10 1.41", "H -4.85 2.28 -0.74", "C -1.07 -3.31 -0.65", "C -0.74 4.39 0.33", "H 5.24 0.14 1.68", "Si 1.06 4.26 -0.09"]}, "heaped": {"shape": "planar", "raised_atoms": 1, "distances_between_neighbours_ang": [2.61, 2.61, 2.68, 2.72], "each_atom's_nearest_in_the_slab_ang": ["H 2.81, H 2.99, H 3.06, H 3.11", "H 2.47, H 2.61, H 2.74", "H 2.34, H 2.63", "O 2.49, O 2.54, H 2.76, H 2.82"], "heights_over_the_clean_slab's_highest_atom_but_H_ang": [-0.25, -0.55, -1.1, -2.13], "largest_move_of_a_slab_atom_but_H_ang": 1.04, "bader_charge_e": 0.17, "atoms'_Hirshfeld_moments_muB": [0.0, 0.0, 0.0, 0.0], "moment_of_the_cell_muB": 0.0, "highest_filled_and_lowest_empty_level_on_the_mesh_from_the_vacuum_eV": [-4.2, -2.12], "binding_within_the_cluster_lifted_off_and_frozen_eV": 4.7, "binding_of_that_frozen_cluster_to_the_slab_eV": 1.8, "distance_to_its_periodic_image_ang": 8.7, "atoms_from_its_middle_ang": ["Ag -1.80 1.36 0.75", "Ag 0.04 -0.56 0.46", "Ag 1.77 -2.44 -0.09", "Ag 0.00 1.64 -1.12"], "nearest_slab_atoms_ang": ["H 1.38 -0.70 -1.61", "O 1.22 3.74 -1.68", "O 1.33 -0.10 -2.40", "H -1.77 -2.35 -0.14", "H 0.10 -4.34 0.67", "H 2.46 0.65 0.10", "H -2.07 4.04 -0.05", "H 2.74 2.17 -0.78", "H -2.48 -1.63 1.30", "H -3.64 -0.03 -1.15", "O -2.40 2.97 -2.37", "H -4.57 0.12 0.34", "H 1.06 3.32 1.39", "O -1.69 0.93 -3.77", "C -2.60 -2.44 0.58", "H 4.55 -1.14 0.94", "H 3.19 -5.39 -0.29", "C 3.10 1.54 0.04", "H -3.14 4.39 1.31", "H -0.32 4.36 1.06", "H 4.44 -2.62 -2.13"]}}, "states_in_HSE06+D3(BJ)": {"flat": {"moment_of_the_cell_muB": 0.0, "highest_filled_and_lowest_empty_level_on_the_mesh_from_the_vacuum_eV": [-4.21, -1.75]}, "heaped": {"moment_of_the_cell_muB": 0.0, "highest_filled_and_lowest_empty_level_on_the_mesh_from_the_vacuum_eV": [-4.25, -1.83]}, "clean slab": {"band_edges_from_the_vacuum_on_a_2x2_mesh_through_Gamma_eV": [-7.51, -0.78]}, "D3's_part_of_heaped_less_flat_which_can_jump_with_coordination_eV": 0.1}, "lone_adatom": {"binding_against_the_free_atom_eV": {"r²SCAN+rVV10": 0.46, "PBEsol": 0.22, "rev-vdW-DF2": 0.31, "HSE06+D3(BJ)": 0.48}, "in_r²SCAN+rVV10": {"each_atom's_nearest_in_the_slab_ang": ["O 2.78, H 2.84, O 3.05, H 3.07, H 3.14"], "heights_over_the_clean_slab's_highest_atom_but_H_ang": [-1.72], "largest_move_of_a_slab_atom_but_H_ang": 0.07, "bader_charge_e": 0.07, "atoms'_Hirshfeld_moments_muB": [0.7], "moment_of_the_cell_muB": 1.0, "highest_filled_and_lowest_empty_level_on_the_mesh_from_the_vacuum_eV": [-3.98, -2.85]}}, "free_atom's_unpaired_electrons": {"r²SCAN+rVV10": 1.0, "PBEsol": 1.0, "rev-vdW-DF2": 1.0, "HSE06+D3(BJ)": 1.0}, "bulk_metal_cohesive_energy_eV": {"r²SCAN+rVV10": 3.17, "PBEsol": 3.09, "rev-vdW-DF2": 2.77}, "clean_slab_in_r²SCAN+rVV10": {"band_edges_from_the_vacuum_on_a_2x2_mesh_through_Gamma_eV": [-6.86, -0.93]}, "other_runs": "Those of the lone adatom, the clean slab and the other references are in this pair's record of two atoms, and each smaller cluster's in its own.", "notes_on_the_results": {"doubts": ["The lone adatom lies 1.7 Å below the slab's highest atom but H, and so in the surface or a hollow of it.", "Under the flat cluster of 3, a slab atom over 4.5 Å away moved by 3.0 Å, so its energy may include a change of the surface itself.", "An atom of the flat cluster of 3 lies 1.6 Å below the slab's highest atom but H, and so in the surface or a hollow of it.", "Under the heaped cluster of 3, a slab atom over 4.5 Å away moved by 1.1 Å, so its energy may include a change of the surface itself.", "An atom of the heaped cluster of 3 lies 1.9 Å below the slab's highest atom but H, and so in the surface or a hollow of it.", "Under the flat cluster, a slab atom over 4.5 Å away moved by 0.6 Å, so its energy may include a change of the surface itself.", "An atom of the flat cluster lies 2.4 Å below the slab's highest atom but H, and so in the surface or a hollow of it.", "Under the heaped cluster, a slab atom over 4.5 Å away moved by 1.0 Å, so its energy may include a change of the surface itself.", "An atom of the heaped cluster lies 2.1 Å below the slab's highest atom but H, and so in the surface or a hollow of it."]}, "run_times": ["relaxations with a learned potential, and not DFT, 5 runs (164 atoms): 1 to 45 s each on one shared H100.", "search for a cluster's structures on the learned potential PET-MAD-S v1.6.0 (164 atoms): 1,909 s on 8 vCPUs (AMD EPYC).", "search for a cluster's structures on the learned potential PET-OMat-S v1.0.0 (164 atoms): 1,764 s on 8 vCPUs (AMD EPYC).", "r²SCAN+rVV10 points of a first look at a cluster, in the DFT code, 4 runs (164 atoms): 12 to 17 s each on one H100.", "r²SCAN+rVV10 points of a first look at a cluster (first steps chosen on PET-MAD-S v1.6.0, corrected to them), in the DFT code, 13 runs (164 atoms): 22 to 44 s each on one H100.", "r²SCAN+rVV10 points of a first look at a cluster (first steps chosen on PET-OMat-S v1.0.0, corrected to them), in the DFT code, 14 runs (164 atoms): 19 to 44 s each on one H100.", "r²SCAN+rVV10 points that relax a cluster (first steps chosen on PET-MAD-S v1.6.0, corrected to them), in the DFT code, 6 runs (164 atoms): 19 to 38 s each on one H100.", "r²SCAN+rVV10 points that relax a cluster, in the DFT code (164 atoms): 15 s on one H100.", "r²SCAN+rVV10 points that relax a cluster (first steps chosen on PET-OMat-S v1.0.0, corrected to them), in the DFT code (164 atoms): 32 s on one H100.", "r²SCAN+rVV10 points that relax a cluster, with the search for lower states (first steps chosen on PET-MAD-S v1.6.0, corrected to them), in the DFT code, 2 runs (164 atoms): 35 to 37 s each on one H100.", "r²SCAN+rVV10 points that relax a cluster, with the search for lower states, in the DFT code (164 atoms): 25 s on one H100.", "search for a cluster's structures at the lone adatom's depth, on the learned potential PET-MAD-S v1.6.0, 2 runs (164 atoms): 377 to 599 s each on 16 vCPUs (AMD EPYC, Intel Xeon).", "search for a cluster's structures at the lone adatom's depth, on the learned potential PET-OMat-S v1.0.0, 2 runs (164 atoms): 353 to 617 s each on 16 vCPUs (AMD EPYC, Intel Xeon).", "PBEsol points that relax a cluster, with the search for lower states (first steps chosen on PET-MAD-S v1.6.0, corrected to them), in the DFT code (164 atoms): 53 s on one H100.", "rev-vdW-DF2 points that relax a cluster, with the search for lower states (first steps chosen on PET-MAD-S v1.6.0, corrected to them), in the DFT code (164 atoms): 47 s on one H100.", "HSE06+D3(BJ) single point of a cluster on its slab, with the search for lower states, in the DFT code, 2 runs (164 atoms): 70 to 78 s each on one H100.", "r²SCAN+rVV10 single points of a cluster lifted off its slab, with the search for lower states, in the DFT code, 2 runs (4 atoms): 10 to 11 s each on one H100.", "PBEsol points that relax a cluster, with the search for lower states, in the DFT code (164 atoms): 30 s on one H100.", "rev-vdW-DF2 points that relax a cluster, with the search for lower states, in the DFT code (164 atoms): 30 s on one H100."]}